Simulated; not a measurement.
{"subject": "Segregation of As to the Σ9 (114)[1-10] symmetric tilt boundary of Mo (bcc)", "series": ["Guests at the Σ9 (114)[1-10] symmetric tilt boundary of Mo (bcc), in which the guest changes", "As at the grain boundaries of Mo (bcc), in which the boundary changes", "As at the Σ9 (114)[1-10] symmetric tilt boundary of bcc metals, in which the host changes"], "method": "Plane-wave PAW r²SCAN, at a cutoff of 450 eV, with no spin–orbit coupling, zero-point energy or entropy. The periodic cell has 144 sites and one guest for every 0.84 nm² of the boundary, 8.9 Å from its images. Its size is fixed, and its second boundary, whose atoms are held, is 13.6 Å away. The learned potential PET-MAD proposed forms at the boundary from 25 starts. r²SCAN relaxed 7 of those forms, mostly the likeliest to be lowest. The perfect crystal, in a cell of 128 sites, was searched likewise. The starts had the guest both on sites and in holes, and an atom that it replaces goes to the perfect crystal. A guest beside a vacancy wasn't tried, and a large one may lie lower there. Relaxations ran to 0.015 eV/Å, looser than the program's default, on 5 k-points with a Gaussian smearing of 0.25 eV. Each energy is a single point on 24 k-points, at a smearing of 0.15 eV, with a search for lower electronic states, extrapolated to no smearing. In those the program solves a few k-points and interpolates to the rest, which isn't its default, and the search's trials take a coarser mesh. The other cells' meshes are about as dense. The other methods are such single points on r²SCAN's lowest structures, scaled to their own volume of Mo: PBEsol (300 eV, lengths × 0.9932) and RPBE (300 eV, lengths × 1.008). Neighbours are an element's atoms up to 1.25 times as far as its nearest. A segregation energy is a form's energy less that of the guest's lowest form in the perfect crystal, so a negative one means that the boundary binds it. Whether the guest would dissolve or precipitate isn't tested.", "known_errors": "In our tests on 14 cases in metals, twice the area moved the lowest segregation energy by 0.04 eV on average (6% of the mean size, and at most 0.20 eV), and the change in the work of separation by 0.05 eV on average (5% of the mean size, and at most 0.39 eV). Harder searches on other potentials found a form over 0.05 eV lower, in the bulk or at the boundary, in none of 40 random cases, and on the faces in 1 of 40.", "lab_check": "This sort missed its lab check, of segregation energies in metals. Differences between guests' enthalpies in one metal were off by 0.43 eV, or 139% of their measured size. The median of three of our higher-energy boundaries stood for a polycrystal. Ours is the lowest site's energy at 0 K, while a measurement is made hot, and averages over many sites.", "clean_boundary": {"method": "r²SCAN", "crystal": "bcc", "sigma": 9, "disorientation_deg": 38.94, "energy_J_m2": 2.092, "excess_volume_A": 0.28, "work_of_separation_J_m2": 4.62, "roomiest_hole_radius_A": 2.16, "roomiest_hole_radius_in_the_bulk_A": 1.76, "repeat_in_coincidence_cells": 1, "found_by": "A search of 4,079 trials on interatomic potentials, ranked by the learned PET-MAD, varied the grains' slide, the boundary's number of atoms and its repeat, at the crystal's composition. r²SCAN relaxed the lowest candidates, and this is the lowest of those that ended soundly, or the simplest that ties with it."}, "in_the_perfect_crystal": [{"form": "in place of Mo", "r²SCAN": {"site_without_the_guest": {"neighbours": "14 Mo at a mean 2.91 Å", "Voronoi_volume_A3": 15.6}, "guest_to_neighbours_A": {"Mo": [2.75, 2.75, 2.75, 2.75, 2.75, 2.75, 2.75, 2.75, 3.14, 3.14, 3.14, 3.14, 3.14, 3.14]}, "guest_Voronoi_volume_A3": 15.9, "largest_move_of_the_host_A": 0.02, "guest_Bader_charge_e": -0.84}}], "at_the_boundary": [{"form": "in place of Mo, on the plane (the tightest site)", "such_places_per_nm2": 4.75, "r²SCAN": {"site_without_the_guest": {"neighbours": "11 Mo at a mean 2.78 Å", "Voronoi_volume_A3": 15.1}, "guest_to_neighbours_A": {"Mo": [2.55, 2.59, 2.61, 2.65, 2.65, 2.66, 2.66, 2.89, 2.93, 3.07, 3.07]}, "guest_Voronoi_volume_A3": 14.8, "largest_move_of_the_host_A": 0.14, "guest_Bader_charge_e": -1.03, "segregation_energy_eV": -1.6}}, {"form": "in place of Mo, 1.5 Å from the plane", "such_places_per_nm2": 4.75, "r²SCAN": {"site_without_the_guest": {"neighbours": "13 Mo at a mean 2.89 Å", "Voronoi_volume_A3": 15.7}, "guest_to_neighbours_A": {"Mo": [2.56, 2.63, 2.63, 2.69, 2.69, 2.72, 2.73, 2.93, 3.03, 3.03, 3.03]}, "guest_Voronoi_volume_A3": 15.8, "largest_move_of_the_host_A": 0.57, "guest_Bader_charge_e": -0.94, "segregation_energy_eV": -1.04}}, {"form": "in place of Mo, 1.3 Å from the plane", "such_places_per_nm2": 4.75, "r²SCAN": {"site_without_the_guest": {"neighbours": "11 Mo at a mean 2.84 Å", "Voronoi_volume_A3": 16.3}, "guest_to_neighbours_A": {"Mo": [2.57, 2.64, 2.64, 2.69, 2.69, 2.71, 2.72, 2.99, 3.04, 3.05, 3.05]}, "guest_Voronoi_volume_A3": 16.0, "largest_move_of_the_host_A": 0.18, "guest_Bader_charge_e": -0.93, "segregation_energy_eV": -1.02}}, {"form": "interstitial, on the plane", "such_places_per_nm2": 9.5, "r²SCAN": {"nearest_site_of_the_clean_cell_A": 1.58, "guest_to_neighbours_A": {"Mo": [2.48, 2.48, 2.49, 2.5, 2.51, 2.54, 2.66]}, "guest_Voronoi_volume_A3": 14.8, "largest_move_of_the_host_A": 0.95, "guest_Bader_charge_e": -0.92, "segregation_energy_eV": -0.95}}, {"form": "in place of Mo, 1.9 Å from the plane", "such_places_per_nm2": 4.75, "r²SCAN": {"site_without_the_guest": {"neighbours": "9 Mo at a mean 2.82 Å", "Voronoi_volume_A3": 16.7}, "guest_to_neighbours_A": {"Mo": [2.53, 2.62, 2.63, 2.73, 2.74, 2.82, 3.03, 3.04, 3.09]}, "guest_Voronoi_volume_A3": 17.1, "largest_move_of_the_host_A": 0.17, "guest_Bader_charge_e": -0.84, "segregation_energy_eV": -0.77}}, {"form": "in place of Mo, 2.1 Å from the plane", "such_places_per_nm2": 4.75, "r²SCAN": {"site_without_the_guest": {"neighbours": "13 Mo at a mean 2.90 Å", "Voronoi_volume_A3": 16.2}, "guest_to_neighbours_A": {"Mo": [2.54, 2.62, 2.65, 2.73, 2.74, 2.81, 3.05, 3.05, 3.09]}, "guest_Voronoi_volume_A3": 17.2, "largest_move_of_the_host_A": 0.58, "guest_Bader_charge_e": -0.83, "segregation_energy_eV": -0.72}}, {"form": "in place of Mo, 0.4 Å from the plane (the roomiest site)", "such_places_per_nm2": 4.75, "r²SCAN": {"site_without_the_guest": {"neighbours": "12 Mo at a mean 3.05 Å", "Voronoi_volume_A3": 19.3}, "guest_off_that_site_A": 0.73, "guest_to_neighbours_A": {"Mo": [2.64, 2.75, 2.79, 2.79, 2.81, 2.99, 2.99, 3.07, 3.13, 3.23, 3.24]}, "guest_Voronoi_volume_A3": 19.1, "largest_move_of_the_host_A": 0.19, "guest_Bader_charge_e": -0.67, "segregation_energy_eV": -0.39}}], "lowest_form": {"segregation_energy_eV": {"r²SCAN": -1.6, "PBEsol": -1.45, "RPBE": -1.41}, "agreement": "The methods agree on the sign. In r²SCAN, PBEsol and RPBE the boundary binds the guest. They span 0.19 eV, or 12% of the largest."}, "cohesion": {"method": "The cell is parted at the weakest cut that was found for the clean boundary (others may be as weak) by 13 Å of vacuum, with a dipole correction, and relaxed. The change in the work of separation is the guest's energy on the faces less that in its lowest form at the boundary (Rice and Wang's measure), so a positive one strengthens it and a negative one embrittles it. This is ideal brittle parting, with no plasticity, and it matters only as far as the guest gathers there. r²SCAN relaxed 3 of the potential's forms on the faces.", "lab_check": "This sort passed its lab check, of the sign of a guest's effect on cohesion in metals. Most of those measurements are loose, and the size of the change is unchecked.", "with_the_guest_in_its_lowest_form_on_or_just_under_either_face": {"form": "in place of Mo, in the outermost plane of a face", "r²SCAN": {"site_without_the_guest": {"neighbours": "5 Mo at a mean 2.65 Å"}, "guest_to_neighbours_A": {"Mo": [2.6, 2.64, 2.66, 2.66, 2.9, 3.18, 3.19]}, "largest_move_of_the_host_A": 0.09, "guest_Bader_charge_e": -0.88, "change_in_work_function_eV": -0.01, "segregation_energy_eV": -3.3}, "change_in_work_of_separation_eV_per_guest": {"r²SCAN": -1.7, "PBEsol": -1.57, "RPBE": -1.64}, "at_this_coverage": {"r²SCAN": {"J_m2": -0.32, "percent_of_the_clean_work": -7.0}}, "agreement": "The methods agree on the sign. In r²SCAN, PBEsol and RPBE it lowers the work of separation of the boundary. They span 0.13 eV, or 8% of the largest."}, "with_the_guest_left_where_that_cut_finds_it": "the same form"}, "structure": {"about": "The lowest form at the boundary, relaxed in r²SCAN, in Å, from the guest outwards. The boundary is normal to z.", "cell": [[8.912, 0.0, 0.0], [0.0, 9.452, 0.0], [0.0, 0.0, 27.294]], "atoms": "As 0.00 0.00 0.00; Mo 0.00 -1.60 -1.98; Mo 0.00 -1.69 1.95; Mo 0.00 2.61 0.08; Mo -2.22 0.53 -1.35; Mo 2.22 0.53 -1.35; Mo 2.24 0.45 1.36; Mo -2.24 0.45 1.36; Mo 0.00 0.98 2.72; Mo 0.00 1.07 -2.72; Mo 2.19 -2.14 0.21; Mo -2.19 -2.14 0.21; Mo -2.23 -1.06 -3.44; Mo 2.23 -1.06 -3.44; Mo 2.23 3.03 1.99; Mo -2.23 3.03 1.99; Mo -2.23 -1.14 3.45; Mo 2.23 -1.14 3.45; Mo 2.23 3.10 -2.00; Mo -2.23 3.10 -2.01; Mo 0.00 -4.16 -1.35; Mo -4.46 -0.04 -0.01; Mo 0.00 -4.26 1.37; Mo 0.00 -0.52 -4.95; Mo 0.00 3.58 3.45; Mo 0.00 -0.62 4.95; Mo -2.22 1.52 4.24; Mo 2.22 1.51 4.24; Mo 0.00 3.67 -3.43; Mo 2.22 1.60 -4.23; Mo -2.22 1.60 -4.23; Mo -2.22 -3.65 -2.73; Mo 2.22 -3.65 -2.73; Mo 2.22 -3.74 2.76; Mo 4.45 2.58 0.14; Mo -2.22 -3.74 2.76; Mo -4.45 -1.62 -2.04; Mo -4.46 -1.69 2.00; Mo -2.23 4.66 -0.01; Mo 2.24 4.66 -0.01; Mo 0.00 -3.13 -4.24; Mo 0.00 -3.22 4.25; Mo -4.46 0.99 2.76; Mo -4.45 1.07 -2.75; Mo 0.00 2.01 5.69; Mo 0.00 2.11 -5.69; Mo -4.45 -4.16 -1.36; Mo 4.46 -4.23 1.36; Mo -2.23 -2.62 -5.70; Mo 2.23 -2.62 -5.70; Mo 4.46 3.59 3.45; Mo -4.46 -0.51 -4.95; Mo -4.46 -0.61 4.95; Mo -2.23 -2.71 5.72; Mo 2.23 -2.71 5.72; Mo -4.46 3.67 -3.44; Mo -2.22 0.00 -6.41; Mo 2.23 0.00 -6.41; Mo -2.22 -0.10 6.42; Mo 2.23 -0.10 6.42; Mo -2.22 4.11 4.95; Mo 2.23 4.11 4.95; Mo -2.23 4.21 -4.94; Mo 2.23 4.21 -4.94; Mo -4.45 -3.12 -4.24; Mo -4.45 -3.21 4.25; Mo 0.00 -2.09 -7.20; Mo -4.45 2.01 5.71; Mo -4.45 2.11 -5.70; Mo 0.00 -2.18 7.22; Mo 0.00 4.62 6.43; Mo 0.00 0.53 -7.92; Mo 0.00 0.43 7.93; Mo 0.00 4.72 -6.41; Mo -2.23 2.54 7.22; Mo 2.23 2.54 7.22; Mo -2.23 2.64 -7.20; Mo 2.23 2.64 -7.20; Mo -4.45 -2.08 -7.20; Mo -4.45 -2.18 7.22; Mo -4.45 4.63 6.43; Mo -2.22 -1.57 -8.68; Mo -4.45 0.53 -7.92; Mo 2.23 -1.57 -8.68; Mo -4.45 0.43 7.93; Mo -2.22 -1.67 8.68; Mo 2.23 -1.67 8.68; Mo -4.45 4.72 -6.41; Mo 0.00 3.05 8.68; Mo -2.23 -4.20 -7.92; Mo 2.23 -4.20 -7.92; Mo 0.00 3.16 -8.68; Mo -2.23 -4.30 7.93; Mo 2.23 -4.30 7.93; Mo -2.22 1.04 -9.38; Mo 2.23 1.04 -9.38; Mo -2.23 0.93 9.40; Mo 2.23 0.93 9.40; Mo 0.00 -3.69 -9.39; Mo 0.00 -3.79 9.40; Mo -4.45 3.05 8.68; Mo 0.00 -1.03 -10.18; Mo 0.00 -1.14 10.19; Mo -4.45 3.16 -8.68; Mo 0.00 1.57 -10.88; Mo 0.00 1.47 10.90; Mo -4.45 -3.69 -9.39; Mo -2.22 3.59 10.19; Mo 2.23 3.59 10.19; Mo -2.22 3.69 -10.18; Mo 2.23 3.69 -10.18; Mo -4.45 -3.79 9.40; Mo -4.45 -1.03 -10.18; Mo -4.45 -1.14 10.19; Mo -2.22 -3.16 -10.87; Mo 2.23 -3.16 -10.87; Mo -2.22 -3.26 10.90; Mo 2.23 -3.26 10.90; Mo -2.23 -0.57 11.61; Mo 2.23 -0.57 11.61; Mo -4.45 1.57 -10.88; Mo -4.45 1.47 10.90; Mo -2.23 -0.47 -11.65; Mo 2.23 -0.47 -11.65; Mo 0.00 4.16 11.61; Mo 0.00 4.26 -11.65; Mo 0.00 -2.63 -12.28; Mo 0.00 -2.74 12.29; Mo -2.23 1.98 12.29; Mo 2.23 1.98 12.29; Mo -2.23 2.10 -12.28; Mo 2.23 2.10 -12.28; Mo -4.45 4.16 11.61; Mo -4.45 4.26 -11.65; Mo -4.45 -2.63 -12.28; Mo -4.45 -2.74 12.29; Mo 0.00 -0.02 -13.44; Mo 0.00 2.61 13.63; Mo -2.23 -2.12 13.63; Mo 2.23 -2.12 13.63; Mo -4.45 -0.02 -13.44; Mo -2.23 4.70 -13.44; Mo 2.23 4.70 -13.44; Mo -4.45 2.61 13.63"}, "run_times": ["relaxations with the learned potential PET-MAD, which propose the guest's sites, 3 runs (128 to 144 atoms): 86 to 133 s each on 16 vCPUs (AMD EPYC, Intel Xeon).", "r²SCAN relaxation, 16 runs (128 to 145 atoms): 177 to 2,326 s each on 8 vCPUs (AMD EPYC, AMD EPYC 9755, Intel Xeon).", "r²SCAN single point, with a search for lower electronic states, in the DFT code, 9 runs (128 to 145 atoms): 340 to 1,591 s each on 16 vCPUs (AMD EPYC, Intel Xeon).", "PBEsol stresses of the perfect crystal, for its lattice, in the DFT code (1 atoms): 5 s on 16 vCPUs (AMD EPYC).", "PBEsol single point, with a search for lower electronic states, in the DFT code, 4 runs (128 to 144 atoms): 144 to 545 s each on 16 vCPUs (AMD EPYC).", "RPBE stresses of the perfect crystal, for its lattice, in the DFT code (1 atoms): 4 s on 16 vCPUs (AMD EPYC).", "RPBE single point, with a search for lower electronic states, in the DFT code, 4 runs (128 to 144 atoms): 100 to 696 s each on 16 vCPUs (AMD EPYC, Intel Xeon).", "r²SCAN single point, with a search for lower electronic states, in the DFT code (144 atoms): 48 s on one H200.", "PBEsol single point, with a search for lower electronic states, in the DFT code, 2 runs (144 atoms): 27 to 38 s each on one H100.", "RPBE single point, with a search for lower electronic states, in the DFT code (144 atoms): 27 s on one H200.", "r²SCAN relaxation (144 atoms): 19 s on one H200.", "r²SCAN relaxation, 4 runs (144 to 145 atoms): 480 to 2,156 s each on 16 vCPUs (AMD EPYC, Intel Xeon).", "r²SCAN single point, with a search for lower electronic states, in the DFT code, 3 runs (144 to 145 atoms): 96 to 111 s each on one H100.", "RPBE single point, with a search for lower electronic states, in the DFT code (144 atoms): 39 s on one H100."]}